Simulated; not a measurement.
{"material": "Ta3B4", "structure_type": "space group Immm", "space_group": "Immm (71)", "method": "Plane-wave PAW DFT, on a perfect, fully ordered crystal. r²SCAN, PBEsol and RPBE each relaxed it at 0 K within its space group, and searched its primitive cell for a lower electronic or magnetic state. Each keeps its own lattice. The main method is r²SCAN, whose lattice and moments any further method takes, with no such search. Spin–orbit coupling is left out unless it's named. The values are thermal means at 295 K over the interpolated bands' Fermi surface, of both spins. ρλ is the resistivity times the mean free path if every state has the same path, and at equal specularity and reflection a lower one usually means that walls and grain boundaries cost less. Its mean is that of the mean conductivity. The ballistic conductance is per area of the named plane. Sheets are counted in the double-zone scheme where the space group sticks bands together. These values have no lab check of their own.", "conventional_cell_by_method": {"r²SCAN": {"a_A": 3.1333, "b_A": 3.2854, "c_A": 14.0039}, "PBEsol": {"a_A": 3.1236, "b_A": 3.2699, "c_A": 13.9669}, "RPBE": {"a_A": 3.1576, "b_A": 3.3176, "c_A": 14.1268}}, "primitive_cell_in_r²SCAN": {"vectors_A": [[-1.5667, 1.6427, 7.0019], [1.5667, -1.6427, 7.0019], [1.5667, 1.6427, -7.0019]], "fractional_sites": [["Ta", 0.0, 0.0, 0.0], ["Ta", 0.1851, 0.6851, 0.5], ["Ta", 0.8149, 0.3149, 0.5], ["B", 0.4359, 0.4359, 0.0], ["B", 0.5641, 0.5641, 0.0], ["B", 0.3665, 0.8665, 0.5], ["B", 0.6335, 0.1335, 0.5]]}, "by_method": {"r²SCAN": {"rho_lambda_1e-16_ohm_m2": {"along a": 8.86, "along b": 11.0, "along c": 12.7, "mean": 10.6}, "ballistic_conductance_1e15_S_m2": {"(001)": 0.613, "(100)": 0.804, "(010)": 0.713, "(110)": 0.723, "(101)": 0.797, "(011)": 0.709, "(111)": 0.722, "mean over all planes": 0.706}, "area_of_both_spins_per_A2": 28.8, "mean_speed_1e5_m_s": 8.12, "states_per_eV_and_atom": 0.242}, "PBEsol": {"rho_lambda_1e-16_ohm_m2": {"along a": 8.74, "along b": 10.6, "along c": 12.4, "mean": 10.4}, "ballistic_conductance_1e15_S_m2": {"(001)": 0.628, "(100)": 0.82, "(010)": 0.734, "(110)": 0.736, "(101)": 0.813, "(011)": 0.73, "(111)": 0.735, "mean over all planes": 0.723}, "area_of_both_spins_per_A2": 29.5, "mean_speed_1e5_m_s": 7.84, "states_per_eV_and_atom": 0.254}, "RPBE": {"rho_lambda_1e-16_ohm_m2": {"along a": 9.03, "along b": 11.0, "along c": 12.7, "mean": 10.7}, "ballistic_conductance_1e15_S_m2": {"(001)": 0.611, "(100)": 0.793, "(010)": 0.709, "(110)": 0.713, "(101)": 0.786, "(011)": 0.705, "(111)": 0.712, "mean over all planes": 0.7}, "area_of_both_spins_per_A2": 28.5, "mean_speed_1e5_m_s": 7.56, "states_per_eV_and_atom": 0.265}, "r²SCAN with spin–orbit coupling": {"rho_lambda_1e-16_ohm_m2": {"along a": 9.51, "along b": 11.5, "along c": 13.4, "mean": 11.3}, "ballistic_conductance_1e15_S_m2": {"(001)": 0.581, "(100)": 0.75, "(010)": 0.676, "(110)": 0.683, "(101)": 0.744, "(011)": 0.671, "(111)": 0.682, "mean over all planes": 0.667}, "area_of_both_spins_per_A2": 27.2, "mean_speed_1e5_m_s": 7.69, "states_per_eV_and_atom": 0.247}, "LAK": {"rho_lambda_1e-16_ohm_m2": {"along a": 8.96, "along b": 11.2, "along c": 12.8, "mean": 10.8}, "ballistic_conductance_1e15_S_m2": {"(001)": 0.608, "(100)": 0.794, "(010)": 0.703, "(110)": 0.715, "(101)": 0.787, "(011)": 0.698, "(111)": 0.714, "mean over all planes": 0.698}, "area_of_both_spins_per_A2": 28.4, "mean_speed_1e5_m_s": 8.2, "states_per_eV_and_atom": 0.238}, "TASK": {"rho_lambda_1e-16_ohm_m2": {"along a": 8.91, "along b": 11.2, "along c": 12.9, "mean": 10.7}, "ballistic_conductance_1e15_S_m2": {"(001)": 0.605, "(100)": 0.798, "(010)": 0.705, "(110)": 0.716, "(101)": 0.79, "(011)": 0.7, "(111)": 0.715, "mean over all planes": 0.699}, "area_of_both_spins_per_A2": 28.5, "mean_speed_1e5_m_s": 8.59, "states_per_eV_and_atom": 0.225}, "HSE06": {"rho_lambda_1e-16_ohm_m2": {"along a": 8.91, "along b": 11.3, "along c": 13.0, "mean": 10.8}, "ballistic_conductance_1e15_S_m2": {"(001)": 0.603, "(100)": 0.796, "(010)": 0.7, "(110)": 0.714, "(101)": 0.789, "(011)": 0.695, "(111)": 0.713, "mean over all planes": 0.696}, "area_of_both_spins_per_A2": 28.4, "mean_speed_1e5_m_s": 9.02, "states_per_eV_and_atom": 0.214}}, "mean_rho_lambda": {"range_across_methods_as_percent_of_their_mean": 8.2, "over_copper's_in_the_same_functional": {"r²SCAN": 1.62, "PBEsol": 1.59, "RPBE": 1.55, "r²SCAN with spin–orbit coupling": 1.71, "LAK": 1.63, "TASK": 1.63, "HSE06": 1.64}}, "sheets_in_r²SCAN_at_0_K_with_at_least_1_percent_of_the_area": [{"copies": 1, "form": "open", "percent_of_the_area": 65.0, "mean_speed_1e5_m_s": 8.72}, {"copies": 1, "form": "open", "percent_of_the_area": 7.9, "mean_speed_1e5_m_s": 7.47}, {"copies": 1, "form": "open", "percent_of_the_area": 7.7, "mean_speed_1e5_m_s": 5.37}, {"copies": 4, "form": "closed, around electrons", "percent_of_the_area": 16.0, "mean_speed_1e5_m_s": 7.47}, {"copies": 2, "form": "closed, around electrons", "percent_of_the_area": 3.6, "mean_speed_1e5_m_s": 7.2}], "percent_of_the_projected_states_within_0.1_eV_of_the_Fermi_level_in_r²SCAN": {"Ta s": 1, "Ta p": 1, "Ta d": 81, "B s": 1, "B p": 17}, "run_times": ["relaxation of the crystal, with no result as it ran out of memory, 3 runs: 285 to 940 s each on 32 vCPUs (AMD EPYC, AMD EPYC 9755).", "r²SCAN relaxation of the crystal, with a search for lower electronic states, in the DFT code (7 atoms): 102 s on one H100.", "PBEsol relaxation of the crystal, with a search for lower electronic states, in the DFT code (7 atoms): 80 s on one H100.", "RPBE relaxation of the crystal, with a search for lower electronic states, in the DFT code (7 atoms): 74 s on one H100.", "r²SCAN Fermi surface, in the DFT code (7 atoms): 72 s on 16 vCPUs (AMD EPYC).", "PBEsol Fermi surface, in the DFT code (7 atoms): 62 s on 16 vCPUs (AMD EPYC 9755).", "RPBE Fermi surface, in the DFT code (7 atoms): 76 s on 16 vCPUs (Intel Xeon Platinum 8488C).", "r²SCAN with spin–orbit coupling Fermi surface, in the DFT code (7 atoms): 148 s on 16 vCPUs (AMD EPYC).", "LAK Fermi surface, in the DFT code (7 atoms): 151 s on 16 vCPUs (Intel Xeon).", "TASK Fermi surface, in the DFT code (7 atoms): 173 s on 16 vCPUs (Intel Xeon Platinum 8259CL).", "HSE06 Fermi surface, in the DFT code (7 atoms): 295 s on 16 vCPUs (Intel Xeon)."]}